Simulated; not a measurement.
{"film": "amorphous In–Ga–Zn oxide (In:Ga:Zn = 2:1:3)", "defect": "an added H₂ molecule", "series": "H₂ molecules in amorphous In–Ga–Zn oxide (In:Ga:Zn = 2:1:3), from site to site", "method": "Plane-wave PAW DFT in our DFT code, at the one k-point (¼, ¼, ¼) and at the film's own fixed lattice. r²SCAN found the structures, with the middle of a smooth cutoff at 330 eV in the searches and then at 540 eV. HSE06, DD-PBE0 and HISS are single points at those structures, at 510 eV. DD-PBE0 has 1/ε∞ = 0.26 of exact exchange, by the film's calculated ε∞, and HISS is a double range-separated hybrid. An even number of electrons was relaxed without spin, and then tested for a lower magnetic state in r²SCAN, but in the hybrids only at saddles with a narrow gap. \"HSE06, relaxed\" is no single point, but has each structure converged again in HSE06. At each charge DFT relaxed starting structures about the site, and for a full shell that stayed there a learned potential proposed more. The lowest form at the site was taken, which needn't be the lowest in the cell. Where hops were searched, it then settled, step by step, into any lower minimum that it reaches with its electrons kept, either over less than 0.2 eV or, if that minimum is no hop away, by a way no higher than its lowest hop. Values are for the settled form unless they say otherwise. Only intact H₂ was searched, and a split pair may lie lower. Its turning is treated as a harmonic vibration, which is crude in a wide void. A hop moves an O or H by over 1.5 Å to another site, or changes what an H is bonded to. It keeps any trapped electrons at every minimum and saddle on its way, and in r²SCAN has a barrier back of at least 0.15 eV. Its barrier is r²SCAN's highest saddle over the start, with no zero-point energy or correction for images. Where it has several, those within 0.1 eV of that one were tested too, and some lower ones, as where its prefactor is large. Its rate adds the waiting time over any of them that lengthens the wait by a quarter or more in some method. An untested one may still be the slowest. A rate is along that one way, and counts no time in any minimum but the start. A hop's end may fall further. A single hop may be undone, so these aren't the activation energies of diffusion. Climbing-image nudged elastic bands (NEBs) ran towards the likeliest neighbouring minima. A saddle was sought at each hump, and any that converged was relaxed down both sides, until saddles, or NEBs with no hump, joined the two ends, or a few rounds had run. The lowest hops found are given, with each sort of end in turn. Rates are from harmonic transition-state theory with quantum modes and no thermal expansion, times Skodje and Truhlar's tunnelling factor for a parabolic barrier. A prefactor is one saddle's rate divided by exp(−barrier/kT), so it includes the zero-point energy, which the barrier leaves out. Every method's rate has r²SCAN's prefactor, in which any other mode within 15 cm⁻¹ of zero counts as 15. The modes are the whole cell's, at the lower cutoff. Structures and charges are r²SCAN's. In, Ga and Zn count as bonded to O within 2.65, 2.35 and 2.5 Å, and to H within 2.45, 2.2 and 2.25. A bond to O is broken or made if it passes that by 0.15 Å on both sides. Coordinates are in Å from the O, the vacant site, the H or the middle of two H.", "film's_making": "The film is modelled by 7 cubic, periodic and stoichiometric cells of 162 atoms, with no surface and no hydrogen of their own. A learned potential cooled each from a melt, at 10 K/ps from 1,900 to 700 K, at no pressure. 3 more of this film's cells were dropped for beginning to crystallise. r²SCAN relaxed the cells to zero pressure, though a cube keeps a shear stress of about 1 GPa, and aged them: it put a vacancy (neutral, and +2) or a proton at each O, or a hydride beside each metal atom, relaxed, undid that and relaxed again, and kept any form that was over 0.04 eV lower with no O–O or metal–metal bond. A wider search can still find lower ones. A sputtered or ALD film isn't made so, and its structure may differ.", "known_errors": "At 34 sites r²SCAN's search was repeated with twice the effort and another seed. Of their 50 lowest barriers, 37 stayed within 0.05 eV. The rest moved by a median of 24%, and three several-fold, mostly as the defect began in another form. At the full cutoff and with opposite finite differences, 12 hops' r²SCAN prefactors moved by 0.08 of a decade (root mean square; 20%), but the harmonic approximation itself wasn't tested. Converged again in cells eight times as large, in r²SCAN at the lower cutoff, 61 barriers moved by 0.10 eV (root mean square; 12% of their mean), and most where the defect rearranges the film widely. Nine more had saddles whose filled level lay over r²SCAN's conduction edge or within 0.3 eV of it, and at least four of those ionised. Even with their electrons kept at the defect, the nine fell by 25% on average (17% in HSE06 at those structures), and two by over 75%. At the same structures, 31 r²SCAN barriers differed in VASP by 0.05 eV (root mean square; 6%). Against the RPA at the same structures, 36 barriers of defects with H were on average 12% lower in r²SCAN, and 7 to 8% in HSE06 and DD-PBE0, while HISS's scattered by 12%. For 24 of bare vacancies, the root mean square difference was 5% in HSE06 and DD-PBE0, 10% in r²SCAN and 14% in HISS.", "lab_check": "We found no measured barrier or rate that is known to be this defect's, so these values are unchecked. Models of films' anneals and transistors' drift that were built on like calculations have missed their tests against measurements.", "cell": {"atoms": "In24 Ga12 Zn36 O90", "side_Å": 12.69, "film's_density_g/cm³": 6.06}, "site": "cell 3, site 130, an O that was chosen beside its cell's widest void", "charges": [{"charge": "0", "start": {"hydrogen_is": "H₂", "hydrogen": [{"nearest_O_Å": 2.063, "other_H_Å": 0.749, "Bader_charge_e": 0.06}, {"nearest_O_Å": 2.506, "other_H_Å": 0.749, "Bader_charge_e": -0.08}]}, "search": "33 relaxations at neighbouring places, 28 NEBs and 27 saddles", "hops": [{"hop": "from H₂ to one H on metal and a hydroxyl", "saddles_on_the_way": 1, "H_moves_Å": [1.76, 0.67], "film's_change": {"furthest_move": "O by 0.40 Å"}, "saddle": {"its_unstable_mode_moves_most": "H", "hydrogen": [{"nearest_O_Å": 1.175, "next_O_Å": 2.54, "between_those_O_Å": 2.77, "nearest_O's_metals": "Zn at 1.89 Å (4 O), Zn at 1.97 Å (4 O), In at 2.17 Å (5 O)", "other_H_Å": 1.072, "Bader_charge_e": 0.44}, {"nearest_O_Å": 2.181, "its_metals": "In at 2.19 Å (5 O)", "other_H_Å": 1.072, "Bader_charge_e": -0.44}], "atoms_within_3.5_Å_of_the_moving_H_xyz": "H 0.00 0.00 0.00; H 0.12 0.20 -1.05; O 0.42 -0.33 1.05; In 2.11 -0.34 -0.32; Zn -0.08 -2.11 1.39; O -1.68 1.48 1.20; O -2.51 -0.91 -0.47; Zn 0.27 0.65 2.75; Ga -2.73 0.90 -0.20; Ga -0.47 2.80 0.84; O 0.43 2.91 -0.75; O 2.27 -1.05 -2.27; O -2.26 2.10 -1.47; Zn -0.53 2.48 -2.37; O 0.70 2.51 2.30; O 0.22 -3.47 -0.06; Zn 0.82 -0.46 -3.36", "imaginary_wavenumber_cm⁻¹": 1113}, "end": {"hydrogen_is": "one H on metal and a hydroxyl", "hydrogen": [{"nearest_O_Å": 0.981, "next_O_Å": 1.77, "between_those_O_Å": 2.61, "nearest_O's_metals": "Zn at 1.89 Å (4 O), Zn at 1.97 Å (4 O), In at 2.34 Å (5 O)", "other_H_Å": 2.245, "Bader_charge_e": 0.62}, {"nearest_O_Å": 2.551, "its_metals": "In at 1.80 Å (5 O)", "other_H_Å": 2.245, "Bader_charge_e": -0.42}]}, "end_over_the_start_eV": {"r²SCAN": 0.18, "HSE06": 0.07, "DD-PBE0": 0.06, "HISS": 0.03, "HSE06, relaxed": 0.06}, "barrier_eV": {"r²SCAN": 0.69, "HSE06": 0.67, "DD-PBE0": 0.67, "HISS": 0.75, "HSE06, relaxed": 0.67}, "barrier's_range_across_methods": {"eV": 0.08, "percent_of_their_mean": 12}, "zero-point_change_eV": -0.06, "rates": {"100 °C": {"prefactor_THz": 96.0, "log10_of_the_rate_per_second": {"r²SCAN": 4.7, "HSE06": 5.0, "DD-PBE0": 4.9, "HISS": 3.9, "HSE06, relaxed": 4.9}, "range_in_decades": 1.1, "H's_rate_over_D's": 4.8}, "250 °C": {"prefactor_THz": 30.0, "log10_of_the_rate_per_second": {"r²SCAN": 6.9, "HSE06": 7.1, "DD-PBE0": 7.0, "HISS": 6.3, "HSE06, relaxed": 7.0}, "range_in_decades": 0.8, "H's_rate_over_D's": 3.1}, "400 °C": {"prefactor_THz": 16.0, "log10_of_the_rate_per_second": {"r²SCAN": 8.1, "HSE06": 8.2, "DD-PBE0": 8.2, "HISS": 7.6, "HSE06, relaxed": 8.2}, "range_in_decades": 0.6, "H's_rate_over_D's": 2.6}}}, {"hop": "from H₂ to one H on metal and a hydroxyl", "saddles_on_the_way": 1, "H_moves_Å": [1.39, 0.57], "film's_change": {"furthest_move": "Zn by 0.94 Å", "move_over_0.5_Å": "1 Zn and 1 O", "bonds_broken": "1 In–O and 1 Zn–O", "bonds_made": "1 Zn–O"}, "saddle": {"its_unstable_mode_moves_most": "H", "hydrogen": [{"nearest_O_Å": 1.249, "next_O_Å": 2.62, "between_those_O_Å": 2.88, "nearest_O's_metals": "Zn at 1.97 Å (4 O), Zn at 2.00 Å (4 O), In at 2.11 Å (5 O)", "other_H_Å": 0.978, "Bader_charge_e": 0.39}, {"nearest_O_Å": 2.216, "its_metals": "In at 2.05 Å (5 O)", "other_H_Å": 0.978, "Bader_charge_e": -0.4}], "atoms_within_3.5_Å_of_the_moving_H_xyz": "H 0.00 0.00 0.00; H 0.37 0.72 0.55; O -0.32 -0.83 -0.88; Zn 1.16 0.04 -1.84; In 2.21 0.34 1.35; O 2.52 -0.44 -0.59; O -2.31 -0.33 1.23; Zn 0.23 -2.65 -0.26; In -2.43 -0.73 -0.89; O 0.51 1.92 -2.14; O 0.91 0.17 2.94; Zn -0.27 3.01 -0.69; Ga -2.47 1.48 1.51; O -2.00 2.64 0.20; Zn 0.11 -1.48 3.02; O 0.45 -2.91 1.64", "imaginary_wavenumber_cm⁻¹": 794}, "end": {"hydrogen_is": "one H on metal and a hydroxyl", "hydrogen": [{"nearest_O_Å": 0.99, "next_O_Å": 2.45, "between_those_O_Å": 2.87, "nearest_O's_metals": "Zn at 2.03 Å (4 O), Zn at 2.07 Å (4 O), In at 2.17 Å (5 O)", "other_H_Å": 1.491, "Bader_charge_e": 0.57}, {"nearest_O_Å": 2.397, "its_metals": "Zn at 1.70 Å (3 O), In at 2.07 Å (5 O)", "other_H_Å": 1.491, "Bader_charge_e": -0.48}]}, "end_over_the_start_eV": {"r²SCAN": 0.53, "HSE06": 0.46, "DD-PBE0": 0.45, "HISS": 0.47, "HSE06, relaxed": 0.46}, "barrier_eV": {"r²SCAN": 0.75, "HSE06": 0.72, "DD-PBE0": 0.73, "HISS": 0.8, "HSE06, relaxed": 0.71}, "barrier's_range_across_methods": {"eV": 0.09, "percent_of_their_mean": 12}, "zero-point_change_eV": -0.05, "rates": {"100 °C": {"prefactor_THz": 87.0, "log10_of_the_rate_per_second": {"r²SCAN": 3.9, "HSE06": 4.2, "DD-PBE0": 4.1, "HISS": 3.2, "HSE06, relaxed": 4.4}, "range_in_decades": 1.2, "H's_rate_over_D's": 2.9}, "250 °C": {"prefactor_THz": 42.0, "log10_of_the_rate_per_second": {"r²SCAN": 6.4, "HSE06": 6.7, "DD-PBE0": 6.6, "HISS": 6.0, "HSE06, relaxed": 6.8}, "range_in_decades": 0.8, "H's_rate_over_D's": 2.4}, "400 °C": {"prefactor_THz": 27.0, "log10_of_the_rate_per_second": {"r²SCAN": 7.8, "HSE06": 8.0, "DD-PBE0": 8.0, "HISS": 7.5, "HSE06, relaxed": 8.1}, "range_in_decades": 0.7, "H's_rate_over_D's": 2.2}}}, {"hop": "H₂ moves to another place", "saddles_on_the_way": 1, "H_moves_Å": [4.75, 4.0], "film's_change": {"furthest_move": "O by 0.15 Å"}, "saddle": {"its_unstable_mode_moves_most": "H", "hydrogen": [{"nearest_O_Å": 1.867, "its_metals": "Zn at 2.06 Å (4 O), Zn at 2.14 Å (4 O)", "other_H_Å": 0.752, "Bader_charge_e": -0.17}, {"nearest_O_Å": 1.625, "other_H_Å": 0.752, "Bader_charge_e": 0.13}], "atoms_within_3.5_Å_of_the_moving_H_xyz": "H 0.00 0.00 0.00; H 0.66 0.09 0.35; O -1.09 -0.05 -1.51; Zn -1.70 1.16 0.03; Zn -0.34 -1.88 -0.98; O 1.88 0.11 1.42; O -0.74 1.49 1.73; Ga 0.47 0.41 -2.44; O 1.01 -2.40 0.30; O 2.02 -0.31 -1.87; Ga 1.08 1.95 1.86; In 1.02 -1.76 2.29; In 2.84 -1.38 -0.19; O 0.60 2.23 -2.61", "imaginary_wavenumber_cm⁻¹": 356}, "end": {"hydrogen_is": "H₂", "hydrogen": [{"nearest_O_Å": 1.949, "its_metals": "Zn at 2.14 Å (4 O)", "other_H_Å": 0.757, "Bader_charge_e": 0.08}, {"nearest_O_Å": 2.24, "its_metals": "Zn at 2.00 Å (4 O)", "other_H_Å": 0.757, "Bader_charge_e": -0.08}]}, "end_over_the_start_eV": {"r²SCAN": 0.1, "HSE06": 0.08, "DD-PBE0": 0.08, "HISS": 0.08, "HSE06, relaxed": 0.08}, "barrier_eV": {"r²SCAN": 1.17, "HSE06": 1.16, "DD-PBE0": 1.16, "HISS": 1.21, "HSE06, relaxed": 1.16}, "barrier's_range_across_methods": {"eV": 0.06, "percent_of_their_mean": 5}, "zero-point_change_eV": 0.03, "rates": {"100 °C": {"prefactor_THz": 2.5, "log10_of_the_rate_per_second": {"r²SCAN": -3.4, "HSE06": -3.2, "DD-PBE0": -3.3, "HISS": -4.0, "HSE06, relaxed": -3.3}, "range_in_decades": 0.8, "H's_rate_over_D's": 1.2}, "250 °C": {"prefactor_THz": 3.1, "log10_of_the_rate_per_second": {"r²SCAN": 1.2, "HSE06": 1.3, "DD-PBE0": 1.3, "HISS": 0.8, "HSE06, relaxed": 1.3}, "range_in_decades": 0.5, "H's_rate_over_D's": 1.3}, "400 °C": {"prefactor_THz": 3.3, "log10_of_the_rate_per_second": {"r²SCAN": 3.7, "HSE06": 3.9, "DD-PBE0": 3.8, "HISS": 3.4, "HSE06, relaxed": 3.8}, "range_in_decades": 0.4, "H's_rate_over_D's": 1.3}}}]}], "note_on_the_runs": "A run of rough relaxations has up to four, with the time of all and the steps of the longest.", "run_times": ["rough r²SCAN relaxations of a search, in our DFT code, 9 runs (164 atoms): 113 to 2,563 s each on 4 vCPUs (AMD EPYC, Intel Xeon).", "rough r²SCAN bands, with their saddles and descents, in our DFT code, 19 runs (164 atoms): 162 to 2,129 s each on 8 vCPUs (AMD EPYC, Intel Xeon).", "rough r²SCAN bands, with their saddles and descents, in our DFT code, 9 runs (164 atoms): 377 to 3,049 s each on 4 vCPUs (AMD EPYC, Intel Xeon).", "r²SCAN saddle search and single point, in our DFT code, 3 runs (164 atoms): 256 to 296 s each on 8 vCPUs (Intel Xeon).", "single points in HSE06, DD-PBE0, HISS, with the search for lower states, in our DFT code, 6 runs (164 atoms): 40 to 76 s each on one H100.", "HSE06 saddle search and single point, in our DFT code, 3 runs (164 atoms): 38 to 47 s each on one H100.", "r²SCAN relaxation and single point, in our DFT code, 3 runs (164 atoms): 249 to 270 s each on 8 vCPUs (Intel Xeon).", "HSE06 relaxation and single point, in our DFT code, 3 runs (164 atoms): 25 to 28 s each on one H100.", "the whole cell's rough r²SCAN force constants, by finite differences, in our DFT code, 4 runs (164 atoms): 174 to 198 s each on one H100."]}